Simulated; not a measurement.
{"formula": "Sr3ZnAl4O10", "space_group": "Pca2_1", "property": "Bader charges", "method": {"name": "r²SCAN, with Bader's analysis of the density", "program": "our DFT code", "known_error": "In our tests on over 100 crystals, our DFT code's and VASP's mean charges of an element differed by 0.01 e in the median, and by about 0.3 e at most, in perchlorates, where our DFT code's match a calculation with all the electrons."}, "notes": ["Sites are numbered by element in the order of the structure's list, and are given only where an element's atoms differ by 0.05 e or more.", "A Bader charge is not an oxidation state: in a salt it's usually smaller, and in an alloy it also counts how the atoms share the space.", "Our own script averages the atoms' charges, and gives any maximum of the density on a bond between two like atoms of a non-metal or metalloid to those atoms.", "The remaining notes are on the crystal's structure and ground state.", "The gap in r²SCAN is typically 20 to 30% too narrow, by our tests."], "values": {"mean_charges_e": {"Sr": 1.63, "Zn": 1.28, "Al": 2.55, "O": -1.64}, "charges_of_unlike_sites_e": {"O1": -1.56, "O2": -1.54, "O3": -1.7, "O4": -1.64, "O5": -1.69, "O6": -1.62, "O7": -1.69, "O8": -1.54, "O9": -1.69, "O10": -1.69}, "mean_basin_volumes_Å3": {"Sr": 17.1, "Zn": 11.1, "Al": 3.5, "O": 17.2}}, "structure": {"cell": {"a": 17.035, "b": 5.26, "c": 11.099}, "sites": [["Sr", "4a", 0.0985, 0.1762, 0], ["Sr", "4a", 0.104, 0.1806, 0.352], ["Sr", "4a", 0.2066, 0.2064, 0.669], ["Zn", "4a", 0.0792, 0.6221, 0.5241], ["Al", "4a", 0.0259, 0.1249, 0.675], ["Al", "4a", 0.0753, 0.6122, 0.8161], ["Al", "4a", 0.1676, 0.7325, 0.1746], ["Al", "4a", 0.2474, 0.6785, 0.9237], ["O", "4a", 0.0035, 0.505, 0.916], ["O", "4a", 0.0625, 0.9789, 0.5449], ["O", "4a", 0.0663, 0.944, 0.7959], ["O", "4a", 0.0644, 0.4364, 0.6805], ["O", "4a", 0.0755, 0.8871, 0.178], ["O", "4a", 0.165, 0.4049, 0.1723], ["O", "4a", 0.1677, 0.501, 0.8651], ["O", "4a", 0.1798, 0.4742, 0.4803], ["O", "4a", 0.2136, 0.8722, 0.045], ["O", "4a", 0.2167, 0.8672, 0.3023]], "relaxed_in": "r²SCAN", "starting_structure": "a guess, made by putting other elements into another crystal's structure, and relaxing or resizing it with learned potentials"}, "ground_state": {"method": "r²SCAN", "program": "our DFT code", "energy_above_hull_meV_per_atom": 0, "magnetic_order": "none"}, "run_times": {"this_property": ["Our DFT code, r²SCAN single point with Bader charges (72 atoms, 48 k-points): 70 s on 16 vCPUs (AMD EPYC)."]}}